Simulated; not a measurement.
{"step": "Si2* → 2 Si*", "face": "NbSi₂(10-12)", "method": "r²SCAN+rVV10 single points in two plane-wave PAW programs, our DFT code and VASP 6.6.1 (at 600 eV, mostly on its GW or hard potentials, with real-space projectors and from a rough start in RPBE), on a saddle and the minima on its two sides, as rev-vdW-DF2 made them from a learned potential's path. They share the slab of 87 atoms, the k-mesh and the smearing. Both values are without spin, so that they can be compared. rev-vdW-DF2 found no moment at the saddle, though r²SCAN may have a lower, magnetic state. The minima needn't be the lowest states of the reactants and products, and a star marks what is adsorbed. This tests the programs, and says nothing of the functional's own error.", "bonded": {"before": "Si to 2 Nb and 3 Si; Si to 1 Nb and 3 Si", "top": "Si to 3 Nb and 3 Si; Si to 1 Nb and 3 Si", "after": "Si to 3 Nb and 3 Si; Si to 1 Nb and 3 Si"}, "top_above_the_minimum_before_it_eV": {"our DFT code": 0.373, "VASP": 0.369, "difference": "0.004 eV, 1.1% of their mean size"}, "top_above_the_minimum_after_it_eV": {"our DFT code": 0.243, "VASP": 0.245, "difference": "0.002 eV, 0.8% of their mean size"}, "run_times": ["r²SCAN+rVV10 single point on a slab in our DFT code, with a search for lower electronic states, 3 runs (89 atoms): 121 to 346 s each on 16 vCPUs (AMD EPYC, Intel Xeon)."]}